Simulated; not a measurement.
{"formula": "YAu2Al4Si", "space_group": "P4/nmm", "property": "orbital make-up of the electronic states", "method": {"name": "r²SCAN, with Löwdin's projections of the states", "program": "our DFT code", "known_error": "In our tests on 61 crystals, our DFT code and VASP agreed within 0.05 eV on a centre and 1 point on a share nine times in ten, but another choice of orbitals often changes a share by 10 to 60% of itself, and typically moves a centre by 0.1 eV, or by 0.3 for an early metal's d and 0.7 for a metal's p."}, "notes": ["Our DFT code projects the states on free atoms' orbitals, made orthogonal by Löwdin's method, and our own script averages over energy, so counts and shares are approximate.", "A shell's centre is the mean energy of the middle 80% of its filled states, over all its element's atoms, and its marks are the means around their 10% and 90% points. Its count includes its share of the bonds, so a formally empty shell has one too.", "Energies are from the Fermi level, and states are counted down to −12 eV, or −17 for Y 4d, Al 3p and Si 3p. A shell may have gaps between its marks, so its centre is a mean and needn't be a level. Weight in a distant band can pull a mark far out, and the centre too.", "Densities of states are of both spins, and are converged to about 5%, except beside narrow peaks and in dips. Those at the Fermi level are averaged over about 0.1 eV, so beside a steep edge they take in its tail.", "The rest of the states lies in shells that aren't named, such as most elements' outer s, or in no orbital, as between the atoms. Most metals' empty p shells aren't projected on, so their neighbours' counts and shares take in part of that weight.", "The d shell of Y is wide enough to take in part of the neighbours' states, so its weight in the filled states and at the Fermi level can be too high.", "These states are calculated without spin–orbit coupling, which would split Au 5d."], "structure": {"origin_choice": 2, "cell": {"a": 5.932, "c": 8.375}, "sites": [["Y", "2a", 0.75, 0.25, 0], ["Au", "2b", 0.75, 0.25, 0.5], ["Au", "2c", 0.25, 0.25, 0.1463], ["Al", "8j", 0.0009, 0.0009, 0.6805], ["Si", "2c", 0.25, 0.25, 0.8572]], "relaxed_in": "r²SCAN", "starting_structure": "a guess, made by putting other elements into another crystal's structure, and relaxing or resizing it with learned potentials"}, "values": {"filled_shells": {"Y 4d": {"electrons_per_atom": 2.1, "centre_eV": -2.89, "lower_mark_eV": -7.5, "upper_mark_eV": -0.5}, "Au 5d": {"electrons_per_atom": 9.5, "centre_eV": -6.53, "lower_mark_eV": -7.6, "upper_mark_eV": -5.1}, "Al 3p": {"electrons_per_atom": 2.2, "centre_eV": -4.28, "lower_mark_eV": -8.9, "upper_mark_eV": -1.0}, "Si 3p": {"electrons_per_atom": 3.2, "centre_eV": -3.9, "lower_mark_eV": -7.4, "upper_mark_eV": -1.3}}, "states_at_the_fermi_level_per_eV_per_atom": 0.18, "mean_states_per_eV_per_atom_in_ranges_from_the_fermi_level": {"−1.5 to 0 eV": 0.28, "−0.3 to 0 eV": 0.23, "0 to 0.3 eV": 0.17, "0 to 1.5 eV": 0.33}, "shares_at_the_fermi_level_percent": {"Al 3p": 40, "Y 4d": 21, "Si 3p": 12, "Au 5d": 4, "the rest": 22}, "states_at_the_fermi_level_per_eV_per_atom_of_its_element": {"Y 4d": 0.32, "Au 5d": 0.032, "Al 3p": 0.15, "Si 3p": 0.18}}, "ground_state": {"method": "r²SCAN", "program": "our DFT code", "energy_above_hull_meV_per_atom": 0, "magnetic_order": "none"}, "notes_on_the_results": {"notes": ["Within 1.5 eV of the Fermi level the density of states, per eV and atom and averaged over about 0.1 eV, is highest (0.51) at +0.95 eV. Within 1.5 eV of the Fermi level it is lowest (0.16) at +0.45 eV."]}, "run_times": {"this_property": ["Our DFT code, r²SCAN single point with density of states (16 atoms, 180 k-points, 968-point k-mesh for the density of states): 17 s on 16 vCPUs (AMD EPYC)."]}}